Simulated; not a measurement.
{"formula": "RaHgBr4", "space_group": "I4_1/amd", "property": "Bader charges", "method": {"name": "r²SCAN+rVV10, with Bader's analysis of the density", "program": "our DFT code", "known_error": "In our tests on over 100 crystals, our DFT code's and VASP's mean charges of an element differed by 0.01 e in the median, and by about 0.3 e at most, in perchlorates, where our DFT code's match a calculation with all the electrons."}, "notes": ["A Bader charge is not an oxidation state: in a salt it's usually smaller, and in an alloy it also counts how the atoms share the space.", "Our own script averages the atoms' charges, and gives any maximum of the density on a bond between two like atoms of a non-metal or metalloid to those atoms.", "The values leave out spin–orbit coupling.", "The remaining notes are on the crystal's structure and ground state.", "Nearly all the compounds of Ra from which the hull is built are copies of like elements' compounds, so a missing competing phase is likelier than usual.", "The gap of a halide in r²SCAN+rVV10 is typically 25 to 35% too narrow, by our tests.", "With spin–orbit coupling a gap in r²SCAN+rVV10 is usually too narrow, so it needn't be nearer the real one than the gap without."], "values": {"mean_charges_e": {"Ra": 1.62, "Hg": 0.74, "Br": -0.59}, "mean_basin_volumes_Å3": {"Ra": 31.6, "Hg": 26.1, "Br": 41.8}}, "structure": {"origin_choice": 2, "cell": {"a": 10.473, "c": 9.225}, "sites": [["Ra", "4a", 0, 0.75, 0.125], ["Hg", "4b", 0, 0.25, 0.375], ["Br", "16h", 0, 0.0649, 0.1819]], "relaxed_in": "r²SCAN+rVV10", "starting_structure": "a guess, made by putting other elements into a known structure and scaling its cell"}, "ground_state": {"method": "r²SCAN+rVV10", "program": "our DFT code", "energy_above_hull_meV_per_atom": 94, "magnetic_order": "none"}, "notes_on_the_results": {"notes": ["The basins leave out 11% of the cell, where the density is under 0.001 electrons per bohr³."]}, "run_times": {"this_property": ["Our DFT code, r²SCAN+rVV10 single point with Bader charges (12 atoms, 72 k-points): 58 s on 4 vCPUs (Intel Xeon)."]}}